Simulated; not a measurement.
{"title": "Ordered monolayers of R–SO₃H (R = 1H,1H,2H,2H-perfluorodecyl) on bare Ir(111)", "method": "Plane-wave PAW DFT in VASP 6.6.1, at 0 K with no vibrations. rev-vdW-DF2 relaxed the structures, and r²SCAN+rVV10, optB88-vdW and BEEF-vdW are single points on those. The three vdW-DFs use VASP's recommended PAW datasets at 500 eV, and r²SCAN+rVV10 harder ones at 600 eV. The single points have real-space projectors, a dipole correction and on a metal a finer mesh of k-points than the relaxations. Smearing is Gaussian, of 0.15 eV on a metal and otherwise 0.03, and energies are extrapolated to none. At each density, rigid molecules with extended chains were packed from random starts, the learned potential PET-MAD-S with D3 relaxed and varied the best of those, and DFT relaxed the lowest few. The free molecule is the lowest of up to four conformers, with its chain extended.", "known_errors": "This kind of calculation missed our marks against measured monolayers, each of which was compared at its measured density, or else at the one with the lowest energy per molecule. For 33 layers the change of work function was off by 0.5 to 0.6 eV (69 to 87%, by the functional), mostly too negative, which is about as poor as guessing one value. Only 8 of those were measured from a clean face, and there rev-vdW-DF2 was off by 0.4 eV (56%). The tilts of 22 were off by 23° (109%), mostly too large. The thicknesses of 13 were off by 18%, and the densities of 18 by 19%, both mostly too small. The energies are unchecked. A second, harder search of 55 random layers found a packing over 0.1 eV lower for 3 of them, by up to 0.3 eV (16%). It moved their changes of work function, which depend strongly on the packing, by about 0.14 eV (12%) on average, and by up to 1.6 eV. Finer k-points moved 16 layers' energies by at most 0.02 eV (0.3% on average). The layer is a perfect crystal with at most three molecules in its cell, on a flat face. So small a cell can space the heads unevenly, which overstates a layer's crowding. A real layer has disordered chains, domains and pinholes, and may rebuild the face, as thiolates do on Cu, Ag and Au by binding adatoms. The search started from the stated form of the head, with acidic protons free to move, so another form may be lower. No barrier to forming the layer, or to its falling apart, was calculated. The energies leave out the entropy that a gas loses on binding, and any solvent, so they don't by themselves say which density forms. ", "face": {"name": "bare Ir(111)", "made": "The slab was cut from the bulk crystal, with 4 atomic layers. The lowest 2 are held at the bulk's places. It keeps the lattice constants of r²SCAN+rVV10, and was relaxed again in each layer's own cell."}, "molecule": {"formula": "C₁₀H₅F₁₇O₃S", "smiles": "OS(=O)(=O)CCC(F)(F)C(F)(F)C(F)(F)C(F)(F)C(F)(F)C(F)(F)C(F)(F)C(F)(F)F", "R": "1H,1H,2H,2H-perfluorodecyl"}, "equation": "R–SO₃H → RSO₃* + ½ H₂", "notation": "* marks what is on the face, and a negative energy is downhill from the clean face and the gas. A tilt is from the face's normal, and the thickness runs from the clean face's highest atom to each molecule's highest, both other than H, and is averaged over the cell's molecules. The change of work function is that of the vacuum level over the face, against that under the slab.", "layers": [{"molecules_per_nm²": 3.14, "area_per_molecule_Å²": 31.8, "molecules_in_the_cell": 2, "k_points": "4×8", "energy_of_the_equation_per_molecule_eV": {"rev-vdW-DF2": -1.67, "r²SCAN+rVV10": -2.11, "optB88-vdW": -2.21, "BEEF-vdW": -1.43}, "energy_per_area_in_rev-vdW-DF2_eV_per_nm²": -5.3, "change_of_work_function_eV": {"rev-vdW-DF2": -0.15, "r²SCAN+rVV10": -0.11, "optB88-vdW": -0.09, "BEEF-vdW": 0.03}, "work_function_of_the_clean_slab_eV": {"rev-vdW-DF2": 5.79, "r²SCAN+rVV10": 5.65, "optB88-vdW": 5.78, "BEEF-vdW": 5.72}, "tilt_of_each_tail_degrees": [37, 34], "thickness_Å": 14.0, "gauche_bonds_within_the_cell's_tails": 1, "each_molecule's_bonds_to_the_face_Å": ["O–Ir 2.16, O–Ir 2.20, O–Ir 2.29", "O–Ir 2.13, O–Ir 2.21"], "packings_relaxed_with_the_potential": 80, "DFT's_other_packings_above_it_eV_per_molecule": [0.13, 0.16]}, {"molecules_per_nm²": 2.62, "area_per_molecule_Å²": 38.2, "molecules_in_the_cell": 1, "k_points": "6×8", "energy_of_the_equation_per_molecule_eV": {"rev-vdW-DF2": -1.5, "r²SCAN+rVV10": -1.93, "optB88-vdW": -2.0, "BEEF-vdW": -1.3}, "energy_per_area_in_rev-vdW-DF2_eV_per_nm²": -3.9, "change_of_work_function_eV": {"rev-vdW-DF2": -0.74, "r²SCAN+rVV10": -0.73, "optB88-vdW": -0.7, "BEEF-vdW": -0.56}, "work_function_of_the_clean_slab_eV": {"rev-vdW-DF2": 5.79, "r²SCAN+rVV10": 5.65, "optB88-vdW": 5.78, "BEEF-vdW": 5.72}, "tilt_of_each_tail_degrees": [49], "thickness_Å": 12.6, "gauche_bonds_within_the_cell's_tails": 0, "each_molecule's_bonds_to_the_face_Å": ["O–Ir 2.17, O–Ir 2.20"], "packings_relaxed_with_the_potential": 78, "DFT's_other_packings_above_it_eV_per_molecule": [0.06, 0.09]}, {"molecules_per_nm²": 2.24, "area_per_molecule_Å²": 44.6, "molecules_in_the_cell": 1, "k_points": "7×7", "energy_of_the_equation_per_molecule_eV": {"rev-vdW-DF2": -1.38, "r²SCAN+rVV10": -1.78, "optB88-vdW": -1.91, "BEEF-vdW": -1.16}, "energy_per_area_in_rev-vdW-DF2_eV_per_nm²": -3.1, "change_of_work_function_eV": {"rev-vdW-DF2": 0.21, "r²SCAN+rVV10": 0.26, "optB88-vdW": 0.25, "BEEF-vdW": 0.34}, "work_function_of_the_clean_slab_eV": {"rev-vdW-DF2": 5.79, "r²SCAN+rVV10": 5.64, "optB88-vdW": 5.77, "BEEF-vdW": 5.72}, "tilt_of_each_tail_degrees": [56], "thickness_Å": 11.4, "gauche_bonds_within_the_cell's_tails": 0, "each_molecule's_bonds_to_the_face_Å": ["O–Ir 2.13, O–Ir 2.14"], "packings_relaxed_with_the_potential": 76, "DFT's_other_packings_above_it_eV_per_molecule": [0.05, 0.11]}], "between_the_densities": {"molecules_per_nm²_with_the_lowest_energy_per_molecule": {"rev-vdW-DF2": 3.14, "r²SCAN+rVV10": 3.14, "optB88-vdW": 3.14, "BEEF-vdW": 3.14}, "one_density_is_within_0.05_eV_of_the_lowest_in_every_method": true, "energy_of_each_added_molecule_eV": {"from 2.24 to 2.62 per nm²": {"rev-vdW-DF2": -2.2, "r²SCAN+rVV10": -2.8, "optB88-vdW": -2.5, "BEEF-vdW": -2.1}, "from 2.62 to 3.14 per nm²": {"rev-vdW-DF2": -2.5, "r²SCAN+rVV10": -3.0, "optB88-vdW": -3.3, "BEEF-vdW": -2.1}}, "note": "An added molecule's energy is a small difference between two layers, which magnifies their errors several times."}, "structure_of_one_layer": {"molecules_per_nm²": 3.14, "cell_Å": [[1.355, 11.739, 0.0], [-5.422, 0.0, 0.0], [0.0, 0.0, 42.0]], "atoms_Å": ["Ir -1.36 8.61 1.00 held", "Ir 0.00 7.83 3.21 held", "Ir -4.07 7.03 5.44", "Ir -2.73 6.22 7.64", "Ir -2.71 10.96 1.00 held", "Ir -1.36 10.17 3.21 held", "Ir -0.01 9.39 5.45", "Ir -4.07 8.60 7.58", "Ir -4.07 8.61 1.00 held", "Ir -2.71 7.83 3.21 held", "Ir -1.36 7.04 5.44", "Ir 0.02 6.23 7.65", "Ir 0.00 10.96 1.00 held", "Ir -4.07 10.17 3.21 held", "Ir -2.71 9.39 5.44", "Ir -1.36 8.62 7.63", "Ir -2.71 1.57 1.00 held", "Ir -1.36 0.78 3.21 held", "Ir 0.00 -0.01 5.43", "Ir -2.71 10.97 7.65", "Ir -4.07 3.91 1.00 held", "Ir -2.71 3.13 3.21 held", "Ir -1.36 2.34 5.40", "Ir -0.00 1.60 7.59", "Ir 0.00 1.57 1.00 held", "Ir -4.07 0.78 3.21 held", "Ir -2.71 -0.01 5.45", "Ir 0.01 10.97 7.67", "Ir -1.36 3.91 1.00 held", "Ir 0.00 3.13 3.21 held", "Ir -4.07 2.34 5.40", "Ir -2.71 1.60 7.61", "Ir -2.71 6.26 1.00 held", "Ir -1.36 5.48 3.21 held", "Ir -0.00 4.70 5.43", "Ir -4.07 3.89 7.61", "Ir 0.00 6.26 1.00 held", "Ir -4.07 5.48 3.21 held", "Ir -2.71 4.70 5.43", "Ir -1.36 3.88 7.61", "O -2.62 6.27 9.84", "S -1.41 7.04 10.27", "O -0.14 6.36 9.93", "O -1.45 8.46 9.79", "C -1.56 7.16 12.05", "C -0.88 8.44 12.56", "C -1.27 8.65 14.01", "F -2.65 8.65 14.14", "F -0.80 7.61 14.79", "C -0.74 9.99 14.61", "F 0.61 9.88 14.75", "F -1.00 11.00 13.71", "C -1.38 10.39 15.99", "F -2.57 11.01 15.74", "F -1.61 9.26 16.72", "C -0.48 11.36 16.84", "F -0.03 12.35 16.02", "F 0.58 10.66 17.35", "C -1.24 12.01 18.05", "F -1.87 11.01 18.75", "F -2.18 12.87 17.57", "C -0.32 12.80 19.04", "F 0.39 11.91 19.80", "F 0.56 13.56 18.33", "C -1.12 13.75 20.00", "F -2.20 13.08 20.50", "F -1.55 14.82 19.27", "C -0.30 14.32 21.21", "F 0.01 13.34 22.09", "F 0.84 14.90 20.78", "F -1.06 15.24 21.83", "H -2.64 7.18 12.22", "H -1.14 6.23 12.45", "H 0.21 8.39 12.49", "H -1.23 9.30 11.98", "O 1.31 -0.77 9.78", "S 0.09 -0.61 10.64", "O -1.18 -0.84 9.87", "O 0.19 -1.41 11.84", "C 0.06 1.12 11.13", "C 1.48 1.60 11.47", "C 1.52 3.00 12.06", "F 2.79 3.53 11.87", "F 0.64 3.84 11.42", "C 1.25 3.07 13.60", "F -0.06 2.70 13.82", "F 2.07 2.14 14.20", "C 1.50 4.45 14.30", "F 2.84 4.67 14.34", "F 0.92 5.44 13.55", "C 0.92 4.52 15.76", "F 1.10 3.32 16.37", "F -0.42 4.76 15.67", "C 1.57 5.63 16.66", "F 1.77 6.75 15.91", "F 2.77 5.16 17.11", "C 0.69 6.02 17.91", "F -0.34 6.81 17.49", "F 0.17 4.88 18.45", "C 1.48 6.79 19.02", "F 2.26 7.75 18.44", "F 2.28 5.91 19.69", "C 0.57 7.50 20.08", "F -0.08 8.55 19.54", "F -0.33 6.63 20.59", "F 1.36 7.95 21.08", "H -0.36 1.69 10.28", "H -0.64 1.17 11.98", "H 1.98 0.90 12.16", "H 2.07 1.64 10.54"]}, "run_times": ["rev-vdW-DF2 relaxation of a molecule in VASP, with the learned potential PET-MAD-S choosing the steps, 3 runs (36 atoms): 554 to 1,291 s each on 32 vCPUs (AMD EPYC).", "single points of a molecule in VASP, in rev-vdW-DF2, optB88-vdW, BEEF-vdW (36 atoms): 1,272 s on 32 vCPUs (AMD EPYC).", "single points of a molecule in VASP, in r²SCAN+rVV10 (36 atoms): 409 s on 32 vCPUs (Intel Xeon).", "rev-vdW-DF2 relaxation of a molecule in VASP, with the learned potential PET-MAD-S choosing the steps (2 atoms): 160 s on 8 vCPUs (AMD EPYC).", "single points of a molecule in VASP, in rev-vdW-DF2, optB88-vdW, BEEF-vdW (2 atoms): 206 s on 8 vCPUs (AMD EPYC).", "single points of a molecule in VASP, in r²SCAN+rVV10 (2 atoms): 183 s on 8 vCPUs (AMD EPYC).", "search over packings with the learned potential PET-MAD-S and D3 (110 atoms): 856 s on 32 vCPUs (Intel Xeon).", "rev-vdW-DF2 relaxation in VASP, with the learned potential PET-MAD-S choosing the steps, 9 runs (59 to 110 atoms): 1,339 to 11,854 s each on 32 vCPUs (AMD EPYC).", "rev-vdW-DF2 relaxation in VASP, with the learned potential PET-MAD-S choosing the steps, 7 runs (24 to 40 atoms): 701 to 2,072 s each on 16 vCPUs (AMD EPYC, Intel Xeon).", "single points in VASP, in rev-vdW-DF2, optB88-vdW, BEEF-vdW, 4 runs (59 to 110 atoms): 3,172 to 6,835 s each on 32 vCPUs (AMD EPYC).", "single points in VASP, in rev-vdW-DF2, optB88-vdW, BEEF-vdW, 4 runs (24 to 40 atoms): 2,709 to 4,055 s each on 16 vCPUs (AMD EPYC).", "single points in VASP, with no result as it passed its time limit: 39,604 s on 32 vCPUs (AMD EPYC).", "single points in VASP, in r²SCAN+rVV10 (110 atoms): 8,547 s on 60 vCPUs (Intel Xeon).", "single points in VASP, in rev-vdW-DF2, with spin, 3 runs (59 to 110 atoms): 856 to 1,760 s each on 32 vCPUs (AMD EPYC).", "single points in VASP, in r²SCAN+rVV10, 5 runs (24 to 63 atoms): 4,573 to 9,061 s each on 32 vCPUs (AMD EPYC, Intel Xeon).", "search over packings with the learned potential PET-MAD-S and D3, 2 runs (59 to 63 atoms): 249 to 380 s each on 16 vCPUs (Intel Xeon)."]}